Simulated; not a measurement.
{"formula": "LaRhZnIn3", "space_group": "Pmma", "property": "plasma frequency and Fermi velocity", "method": {"name": "r²SCAN", "program": "The DFT code and BoltzTraP2 26.3.1", "known_error": "In our tests on 28 metals, its plasma frequencies missed the measured ones by 13% in the median and were mostly too high, most of all in the magnets Fe and FeSn, at 1.7 and 2.6 times the measured."}, "notes": ["BoltzTraP2 interpolated the bands from 150 irreducible k-points. The sums over the Fermi surface are at 300 K, without spin–orbit coupling. The plasma frequency is Drude's, unscreened. All electrons are taken to have one mean free path λ, which isn't calculated. Correlations that make electrons heavier are left out."], "values": {"plasma_frequency_eV": 3.61, "rms_fermi_velocity_1e5_m_per_s": 5.73, "resistivity_times_mean_free_path_1e-16_ohm_m2": 22.6, "lowest_plasma_frequency_eV": 3.21, "highest_plasma_frequency_eV": 4.06, "resistivity_times_mean_free_path_along_best_axis_1e-16_ohm_m2": 17.6, "resistivity_times_mean_free_path_along_worst_axis_1e-16_ohm_m2": 28.6}, "structure": {"cell": {"a": 8.143, "b": 4.358, "c": 7.446}, "sites": [["La", "2e", 0.25, 0, 0.3858], ["Rh", "2e", 0.25, 0, 0.8081], ["Zn", "2a", 0, 0, 0], ["In", "2f", 0.25, 0.5, 0.0527], ["In", "4j", 0.0594, 0.5, 0.6959]], "relaxed_in": "r²SCAN", "starting_structure": "a guess, made by putting other elements into another crystal's structure, and relaxing or resizing it with learned potentials"}, "ground_state": {"method": "r²SCAN", "program": "dft", "energy_above_hull_meV_per_atom": 0, "magnetic_order": "none"}, "notes_on_the_results": {"notes": ["The plasma frequency is 4.06 eV along b, 3.51 along a and 3.21 along c, with a root mean square of 3.61. On their own k-mesh, these sums have 0.33 states per eV and atom at the Fermi level.", "The resistivity times λ is 17.6 × 10⁻¹⁶ Ω m² along b, 24.5 along a and 28.6 along c, with a harmonic mean of 22.6."]}, "run_times": {"this_property": ["r²SCAN single point with band energies, 3 runs (12 atoms, 168 k-points): from 9 s (bands at 63 k-points) to 23 s (bands at 320 k-points) on 16 vCPUs (AMD EPYC), summing to 48 s.", "BoltzTraP2, band interpolation and Boltzmann transport, 2 runs (12 atoms, 6 bands): 4 s (63 irreducible k-points) and 4 s (150 irreducible k-points) on 4 vCPUs (AMD EPYC).", "Together these used 13 vCPU-minutes."]}}